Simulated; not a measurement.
{"series": "Adsorption of ammonia and the methylamines on amorphous HfO₂ with 6.7 OH per nm²", "what_changes": "the number of methyl groups", "about": "These values are gathered from the members' own records, and the series may have further members that aren't given here. A pair of members is compared in the methods that have both. The methods disagree on it if two put it in opposite orders, each by more than any stated margin, and it's otherwise too close to tell if one is within that margin. Signs are counted likewise. A percentage is null where the mean size is within the margin. Agreement between methods doesn't show that they're right.", "quantities": [{"quantity": "adsorption energy, in eV", "methods_and_checks": ["Plane-wave PAW DFT, with one adsorbate in a periodic slab's cell. A learned potential proposed the poses, r²SCAN+rVV10 relaxed the best, and the other functionals took its lowest structure, which they relaxed again on metals and left as it was elsewhere, so another form may be lower in them. Each value is for the lowest structure found in which the adsorbate stays whole, counted from the clean slab and the free adsorbate, and is negative for binding. A member that reacted in every start, or in effect in its lowest structure, is missing. Reactions weren't searched for and no barrier was calculated, so a member with no remark on a lower product may be only metastable too. Members can also differ in their cell, as each one's coverage shows, and unlike surfaces in their slab's thickness and in how fully they're ended."], "members": [{"member": "NH3", "note": "0.8 per nm²; N bonded to the surface's Hf at 2.42 Å, reaching below the outermost atoms; its class is unchecked against measurements", "r²SCAN+rVV10": -1.06, "rev-vdW-DF2": -0.93, "RPBE-D3": -0.9, "HSE06-D3": -1.03, "ωB97M-V": -1.07}, {"member": "MeNH2", "note": "0.8 per nm²; N bonded to the surface's Hf at 2.42 Å, reaching below the outermost atoms; its class is unchecked against measurements", "r²SCAN+rVV10": -1.26, "rev-vdW-DF2": -1.1, "RPBE-D3": -1.11, "HSE06-D3": -1.25, "ωB97M-V": -1.29}, {"member": "HNMe2", "note": "0.8 per nm²; N bonded to the surface's Hf at 2.43 Å, reaching below the outermost atoms; its class is unchecked against measurements", "r²SCAN+rVV10": -1.36, "rev-vdW-DF2": -1.18, "RPBE-D3": -1.2, "HSE06-D3": -1.36, "ωB97M-V": -1.42}, {"member": "NMe3", "note": "0.8 per nm²; N bonded to the surface's Hf at 2.56 Å, reaching below the outermost atoms; its class is unchecked against measurements", "r²SCAN+rVV10": -1.22, "rev-vdW-DF2": -1.0, "RPBE-D3": -1.05, "HSE06-D3": -1.22, "ωB97M-V": -1.31}], "agreement": {"margin": 0.05, "all methods": {"on_each_member's_sign": {"agree": 4, "disagree": 0}, "on_each_pair's_order": {"agree": 5, "disagree": 0, "too_close_to_tell": 1}}, "rev-vdW-DF2 against r²SCAN+rVV10": {"on_each_member's_sign": {"agree": 4, "disagree": 0}, "on_each_pair's_order": {"agree": 5, "disagree": 0, "too_close_to_tell": 1}, "mean_difference": 0.173, "mean_absolute_difference_as_percent_of_the_mean_size": 14.1, "mean_absolute_difference_in_changes_between_members_as_percent_of_their_mean_size": 30.9}, "RPBE-D3 against r²SCAN+rVV10": {"on_each_member's_sign": {"agree": 4, "disagree": 0}, "on_each_pair's_order": {"agree": 5, "disagree": 0, "too_close_to_tell": 1}, "mean_difference": 0.16, "mean_absolute_difference_as_percent_of_the_mean_size": 13.1, "mean_absolute_difference_in_changes_between_members_as_percent_of_their_mean_size": 6.4}, "HSE06-D3 against r²SCAN+rVV10": {"on_each_member's_sign": {"agree": 4, "disagree": 0}, "on_each_pair's_order": {"agree": 5, "disagree": 0, "too_close_to_tell": 1}, "mean_difference": 0.01, "mean_absolute_difference_as_percent_of_the_mean_size": 0.8, "mean_absolute_difference_in_changes_between_members_as_percent_of_their_mean_size": 10.6}, "ωB97M-V against r²SCAN+rVV10": {"on_each_member's_sign": {"agree": 4, "disagree": 0}, "on_each_pair's_order": {"agree": 5, "disagree": 0, "too_close_to_tell": 1}, "mean_difference": -0.0475, "mean_absolute_difference_as_percent_of_the_mean_size": 3.9, "mean_absolute_difference_in_changes_between_members_as_percent_of_their_mean_size": 28.7}}}]}